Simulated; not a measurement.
{"formula": "Ti8Ir7Al15", "space_group": "Imm2", "property": "plasma frequency and Fermi velocity", "method": {"name": "r²SCAN", "program": "The DFT code and BoltzTraP2 26.3.1", "known_error": "In our tests on 28 metals, its plasma frequencies missed the measured ones by 13% in the median and were mostly too high, most of all in the magnets Fe and FeSn, at 1.7 and 2.6 times the measured."}, "notes": ["BoltzTraP2 interpolated the bands from 216 irreducible k-points. The sums over the Fermi surface are at 300 K, without spin–orbit coupling. The plasma frequency is Drude's, unscreened. All electrons are taken to have one mean free path λ, which isn't calculated. Correlations that make electrons heavier are left out."], "structure": {"cell": {"a": 8.598, "b": 8.622, "c": 12.168}, "sites": [["Ti", "2a", 0, 0, 0], ["Ti", "2a", 0, 0, 0.424], ["Ti", "4c", 0.2439, 0, 0.5962], ["Ti", "8e", 0.2132, 0.2114, 0.2212], ["Ir", "2a", 0, 0, 0.7162], ["Ir", "2b", 0, 0.5, 0.2142], ["Ir", "2b", 0, 0.5, 0.7165], ["Ir", "8e", 0.2501, 0.2518, 0.967], ["Al", "2a", 0, 0, 0.2128], ["Al", "4c", 0.2436, 0, 0.8387], ["Al", "4c", 0.307, 0, 0.0626], ["Al", "4c", 0.3117, 0, 0.3716], ["Al", "4d", 0, 0.2421, 0.8387], ["Al", "4d", 0, 0.2439, 0.5953], ["Al", "4d", 0, 0.3029, 0.0639], ["Al", "4d", 0, 0.312, 0.372]], "relaxed_in": "r²SCAN", "starting_structure": "a guess, made by putting other elements into another crystal's structure, and relaxing or resizing it with learned potentials"}, "values": {"plasma_frequency_eV": 1.41, "rms_fermi_velocity_1e5_m_per_s": 1.41, "resistivity_times_mean_free_path_1e-16_ohm_m2": 38.8, "lowest_plasma_frequency_eV": 1.29, "highest_plasma_frequency_eV": 1.51, "resistivity_times_mean_free_path_along_best_axis_1e-16_ohm_m2": 34.0, "resistivity_times_mean_free_path_along_worst_axis_1e-16_ohm_m2": 43.9}, "ground_state": {"method": "r²SCAN", "program": "dft", "energy_above_hull_meV_per_atom": 0, "magnetic_order": "none"}, "notes_on_the_results": {"notes": ["The plasma frequency is 1.51 eV along a, 1.43 along b and 1.29 along c, with a root mean square of 1.41. On their own k-mesh, these sums have 0.58 states per eV and atom at the Fermi level.", "The resistivity times λ is 34.0 × 10⁻¹⁶ Ω m² along a, 39.9 along b and 43.9 along c, with a harmonic mean of 38.8."]}, "run_times": {"this_property": ["r²SCAN single point with band energies, 5 runs (30 atoms, 5×5×5 k-mesh): from 58 s (bands at 38 k-points) to 1.9 min (bands at 320 k-points) on 16 vCPUs, summing to 6.6 min.", "BoltzTraP2, band interpolation and Boltzmann transport, 3 runs (30 atoms): from 3 s (7 bands, 38 irreducible k-points) to 3 s (8 bands, 216 irreducible k-points) on 4 vCPUs (AMD EPYC), summing to 9 s.", "Together these used 1.8 vCPU-hours."]}}